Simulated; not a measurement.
{"series": "Reactions with SiH2Cl2 in the gas: silylation, by its H–SiHCl2, at a precursor's acac", "what_changes": "the precursor, which may be a fragment of one or the product of its earlier exchanges, and may never have been made", "about": "These values are gathered from the members' own records, and the series may have further members that aren't given here. A pair of members is compared in the methods that have both. The methods disagree on it if two put it in opposite orders, each by more than any stated margin, and it's otherwise too close to tell if one is within that margin. Signs are counted likewise. A percentage is null where the mean size is within the margin. Agreement between methods doesn't show that they're right.", "quantities": [{"quantity": "the reaction's enthalpy at 298 K, in kJ/mol", "methods_and_checks": ["Single points in def2-TZVPD in PySCF, on ωB97X-D3(BJ) structures (or in a few cases ωB97X-V's) that the learned potential OrbMol-v2 proposed, with harmonic thermal terms. Each is one reaction of free molecules in the gas, which was listed by rule, and the pair may react faster in another way. Against measurements on small molecules, ωB97M-V missed three of our five marks. Its reaction enthalpies are off by 7 kJ/mol on average (8%) in 27 cases with no transition metal, which passed, and by 20 (24%) in 14 with one, which missed. Its 16 rates of abstraction are off threefold on average, which passed. Its 12 other rates are off twentyfold, and their changes between like cases by 106%, which missed. The worst are its only two of transition metals: Ti(NMe2)4 with NH3 is ten million times too slow, for no known reason, and Fe(CO)4 with H2, which changes spin, 20,000 times too fast. Its 20 activation energies are off by 7 kJ/mol (42%), which missed. In that order CCSD(T), which lacks that Ti case, is off by 6%, 16%, elevenfold, eightfold and 21%. Four more cases have no calculated rate. Nearly all the rates are of silanes and germanes, and none is of Mo, W, Ru, Rh or Ir, nor of an exchange between centres, a silylation, an addition to an oxo or a transfer of O."], "members": [{"member": "Co(acac)2 + SiH2Cl2 → Co(SiHCl2)(acac) + Hacac (acac is acetylacetonate, C5H7O2) (Co(acac)2 as a quartet) (Co(SiHCl2)(acac) as a quartet)", "ωB97M-V": 164.7, "PW6B95-D3(BJ)": 160.9, "PBE0-D3(BJ)": 148.4, "r²SCAN-D4": 153.9}, {"member": "Cu(acac)2 + SiH2Cl2 → Cu(SiHCl2)(acac) + Hacac (acac is acetylacetonate, C5H7O2)", "ωB97M-V": 112.6, "PW6B95-D3(BJ)": 109.5, "PBE0-D3(BJ)": 98.2, "r²SCAN-D4": 105.2}, {"member": "Ir(acac)(CO)2 + SiH2Cl2 → Ir(SiHCl2)(CO)2 + Hacac (acac is acetylacetonate, C5H7O2)", "note": "Its own record has doubts.", "ωB97M-V": 103.2, "PW6B95-D3(BJ)": 100.6, "PBE0-D3(BJ)": 97.0, "r²SCAN-D4": 114.7}, {"member": "Ir(acac)(cod) + SiH2Cl2 → Ir(SiHCl2)(cod) + Hacac (acac is acetylacetonate, C5H7O2) (cod is 1,5-cyclooctadiene, C8H12)", "note": "Its own record has doubts.", "ωB97M-V": 104.0, "PW6B95-D3(BJ)": 92.6, "PBE0-D3(BJ)": 88.2, "r²SCAN-D4": 101.7}, {"member": "MoO2(acac)2 + SiH2Cl2 → MoO2(SiHCl2)(acac) + Hacac (acac is acetylacetonate, C5H7O2)", "note": "Its own record has doubts.", "ωB97M-V": 82.9, "PW6B95-D3(BJ)": 79.8, "PBE0-D3(BJ)": 67.8, "r²SCAN-D4": 97.4}, {"member": "Ni(acac)2 + SiH2Cl2 → Ni(SiHCl2)(acac) + Hacac (acac is acetylacetonate, C5H7O2) (Ni(acac)2 as a triplet)", "note": "Its own record has doubts.", "ωB97M-V": 136.5, "PW6B95-D3(BJ)": 126.0, "PBE0-D3(BJ)": 127.1, "r²SCAN-D4": 102.8}, {"member": "Pt(acac)2 + SiH2Cl2 → Pt(SiHCl2)(acac) + Hacac (acac is acetylacetonate, C5H7O2)", "note": "Its own record has doubts.", "ωB97M-V": 45.5, "PBE0-D3(BJ)": 36.2, "r²SCAN-D4": 47.6}, {"member": "Rh(acac)(cod) + SiH2Cl2 → Rh(SiHCl2)(cod) + Hacac (acac is acetylacetonate, C5H7O2) (cod is 1,5-cyclooctadiene, C8H12)", "note": "Its own record has doubts.", "ωB97M-V": 91.3, "PW6B95-D3(BJ)": 81.6, "PBE0-D3(BJ)": 77.1, "r²SCAN-D4": 93.9}, {"member": "Ru(acac)2(CO)2 + SiH2Cl2 → Ru(SiHCl2)(acac)(CO)2 + Hacac (acac is acetylacetonate, C5H7O2)", "note": "Its own record has doubts.", "ωB97M-V": -5.9, "PW6B95-D3(BJ)": -20.9, "PBE0-D3(BJ)": -34.3, "r²SCAN-D4": -10.1}], "agreement": {"margin": 4.0, "all methods": {"on_each_member's_sign": {"agree": 9, "disagree": 0}, "on_each_pair's_order": {"agree": 29, "disagree": 2, "too_close_to_tell": 5}}, "PBE0-D3(BJ) against ωB97M-V": {"on_each_member's_sign": {"agree": 9, "disagree": 0}, "on_each_pair's_order": {"agree": 34, "disagree": 0, "too_close_to_tell": 2}, "mean_difference": -14.3, "mean_absolute_difference_as_percent_of_the_mean_size": 15.2, "mean_absolute_difference_in_changes_between_members_as_percent_of_their_mean_size": 12.0}, "r²SCAN-D4 against ωB97M-V": {"on_each_member's_sign": {"agree": 9, "disagree": 0}, "on_each_pair's_order": {"agree": 29, "disagree": 2, "too_close_to_tell": 5}, "mean_difference": -3.08, "mean_absolute_difference_as_percent_of_the_mean_size": 10.5, "mean_absolute_difference_in_changes_between_members_as_percent_of_their_mean_size": 27.8}, "PW6B95-D3(BJ) against ωB97M-V": {"on_each_member's_sign": {"agree": 8, "disagree": 0}, "on_each_pair's_order": {"agree": 26, "disagree": 0, "too_close_to_tell": 2}, "mean_difference": -7.4, "mean_absolute_difference_as_percent_of_the_mean_size": 7.4, "mean_absolute_difference_in_changes_between_members_as_percent_of_their_mean_size": 10.2}}}, {"quantity": "the enthalpy of the fastest path's highest saddle over the free reactants at 298 K, in kJ/mol", "methods_and_checks": ["Single points in def2-TZVPD in PySCF, on ωB97X-D3(BJ) structures (or in a few cases ωB97X-V's) that the learned potential OrbMol-v2 proposed, with harmonic thermal terms. Each is one reaction of free molecules in the gas, which was listed by rule, and the pair may react faster in another way. Against measurements on small molecules, ωB97M-V missed three of our five marks. Its reaction enthalpies are off by 7 kJ/mol on average (8%) in 27 cases with no transition metal, which passed, and by 20 (24%) in 14 with one, which missed. Its 16 rates of abstraction are off threefold on average, which passed. Its 12 other rates are off twentyfold, and their changes between like cases by 106%, which missed. The worst are its only two of transition metals: Ti(NMe2)4 with NH3 is ten million times too slow, for no known reason, and Fe(CO)4 with H2, which changes spin, 20,000 times too fast. Its 20 activation energies are off by 7 kJ/mol (42%), which missed. In that order CCSD(T), which lacks that Ti case, is off by 6%, 16%, elevenfold, eightfold and 21%. Four more cases have no calculated rate. Nearly all the rates are of silanes and germanes, and none is of Mo, W, Ru, Rh or Ir, nor of an exchange between centres, a silylation, an addition to an oxo or a transfer of O."], "members": [{"member": "Co(acac)2 + SiH2Cl2 → Co(SiHCl2)(acac) + Hacac (acac is acetylacetonate, C5H7O2) (Co(acac)2 as a quartet) (Co(SiHCl2)(acac) as a quartet)", "ωB97M-V": 145.2, "PW6B95-D3(BJ)": 140.8, "PBE0-D3(BJ)": 125.5, "r²SCAN-D4": 115.1}, {"member": "Cu(acac)2 + SiH2Cl2 → Cu(SiHCl2)(acac) + Hacac (acac is acetylacetonate, C5H7O2)", "ωB97M-V": 141.8, "PW6B95-D3(BJ)": 133.9, "PBE0-D3(BJ)": 117.0, "r²SCAN-D4": 109.3}, {"member": "Ir(acac)(CO)2 + SiH2Cl2 → Ir(SiHCl2)(CO)2 + Hacac (acac is acetylacetonate, C5H7O2)", "note": "Its own record has doubts.", "ωB97M-V": 85.2, "PW6B95-D3(BJ)": 94.9, "PBE0-D3(BJ)": 82.9, "r²SCAN-D4": 85.7}, {"member": "Ir(acac)(cod) + SiH2Cl2 → Ir(SiHCl2)(cod) + Hacac (acac is acetylacetonate, C5H7O2) (cod is 1,5-cyclooctadiene, C8H12)", "note": "Its own record has doubts.", "ωB97M-V": 40.3, "PW6B95-D3(BJ)": 38.0, "PBE0-D3(BJ)": 22.5, "r²SCAN-D4": 19.4}, {"member": "MoO2(acac)2 + SiH2Cl2 → MoO2(SiHCl2)(acac) + Hacac (acac is acetylacetonate, C5H7O2)", "note": "Its own record has doubts.", "ωB97M-V": 191.8, "PW6B95-D3(BJ)": 177.2, "PBE0-D3(BJ)": 171.6, "r²SCAN-D4": 185.3}, {"member": "Ni(acac)2 + SiH2Cl2 → Ni(SiHCl2)(acac) + Hacac (acac is acetylacetonate, C5H7O2) (Ni(acac)2 as a triplet)", "note": "Its own record has doubts.", "ωB97M-V": 123.9, "PW6B95-D3(BJ)": 121.7, "PBE0-D3(BJ)": 108.1, "r²SCAN-D4": 94.1}, {"member": "Pt(acac)2 + SiH2Cl2 → Pt(SiHCl2)(acac) + Hacac (acac is acetylacetonate, C5H7O2)", "note": "Its own record has doubts.", "ωB97M-V": 101.7, "PW6B95-D3(BJ)": 101.5, "PBE0-D3(BJ)": 94.2, "r²SCAN-D4": 89.4}, {"member": "Rh(acac)(cod) + SiH2Cl2 → Rh(SiHCl2)(cod) + Hacac (acac is acetylacetonate, C5H7O2) (cod is 1,5-cyclooctadiene, C8H12)", "note": "Its own record has doubts.", "ωB97M-V": 69.4, "PW6B95-D3(BJ)": 69.5, "PBE0-D3(BJ)": 58.0, "r²SCAN-D4": 54.6}, {"member": "Ru(acac)2(CO)2 + SiH2Cl2 → Ru(SiHCl2)(acac)(CO)2 + Hacac (acac is acetylacetonate, C5H7O2)", "note": "Its own record has doubts.", "ωB97M-V": 83.3, "PW6B95-D3(BJ)": 82.9, "PBE0-D3(BJ)": 66.6, "r²SCAN-D4": 72.6}], "agreement": {"margin": 4.0, "all methods": {"on_each_member's_sign": {"agree": 9, "disagree": 0}, "on_each_pair's_order": {"agree": 33, "disagree": 0, "too_close_to_tell": 3}}, "PW6B95-D3(BJ) against ωB97M-V": {"on_each_member's_sign": {"agree": 9, "disagree": 0}, "on_each_pair's_order": {"agree": 34, "disagree": 0, "too_close_to_tell": 2}, "mean_difference": -2.47, "mean_absolute_difference_as_percent_of_the_mean_size": 4.3, "mean_absolute_difference_in_changes_between_members_as_percent_of_their_mean_size": 13.3}, "PBE0-D3(BJ) against ωB97M-V": {"on_each_member's_sign": {"agree": 9, "disagree": 0}, "on_each_pair's_order": {"agree": 34, "disagree": 0, "too_close_to_tell": 2}, "mean_difference": -15.1, "mean_absolute_difference_as_percent_of_the_mean_size": 13.9, "mean_absolute_difference_in_changes_between_members_as_percent_of_their_mean_size": 14.8}, "r²SCAN-D4 against ωB97M-V": {"on_each_member's_sign": {"agree": 9, "disagree": 0}, "on_each_pair's_order": {"agree": 33, "disagree": 0, "too_close_to_tell": 3}, "mean_difference": -17.5, "mean_absolute_difference_as_percent_of_the_mean_size": 16.1, "mean_absolute_difference_in_changes_between_members_as_percent_of_their_mean_size": 25.2}}}]}